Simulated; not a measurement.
{"formula": "Rb4PdSbCl12", "space_group": "P4/mmm", "property": "magnetic ground state among collinear orders", "method": {"name": "r²SCAN+rVV10", "program": "dft", "known_error": "On oxides and halides that come out as metals without a U in our tests, it told rightly whether a magnet has a net moment or is an antiferromagnet in 25 of 44, and gave moments to 32 of 38 that have no magnetic order. Its competing phases and elements may have used any of our builds. Put on one zero, their energies agreed within 0.13 meV per atom in nine of ten, but about one magnetic run in fifty ended in another state."}, "notes": ["The moments are spins alone, and a site's is that within a sphere whose radius is about 0.4 of its atom's shortest bond.", "A label such as Cl2 counts that element's sites, in the structure's order.", "The values with spin–orbit coupling rest on a further run, with no atom moved and the spins started along c. All the others leave it out.", "The polarisation is averaged over about 0.1 eV.", "Without a U, r²SCAN+rVV10 can turn an insulating oxide or halide with moments into a metal.", "r²SCAN+rVV10 can give a metal moments that are too large, or that the real one lacks, and can choose the wrong order."], "caution": "Some of these results are doubtful; see the notes after them.", "values": {"magnetic_order": "ferromagnetic", "kind_of_order_is_decided_in_this_method": true, "net_moment_μB_per_formula_unit": 0.7, "magnetisation_T": 0.017, "site_moments_μB": {"Pd": 0.07, "Sb": 0.11, "Cl2": 0.05, "Cl4": 0.06}, "spin_polarisation_at_fermi_level_percent": 20, "with_spin_orbit": {"net_spin_moment_μB_per_formula_unit": 0.86}, "without_it_on_the_same_k_points": {"net_spin_moment_μB_per_formula_unit": 0.86}, "list_of_orders": [{"order": "parallel spins", "energy_meV_per_magnetic_atom": 0}, {"order": "no moments", "energy_meV_per_magnetic_atom": 7.6}]}, "structure": {"cell": {"a": 7.001, "c": 9.948}, "sites": [["Rb", "4i", 0, 0.5, 0.2405], ["Pd", "1a", 0, 0, 0], ["Sb", "1d", 0.5, 0.5, 0.5], ["Cl", "2g", 0, 0, 0.234], ["Cl", "2h", 0.5, 0.5, 0.2488], ["Cl", "4j", 0.2372, 0.2372, 0], ["Cl", "4k", 0.2488, 0.2488, 0.5]], "relaxed_in": "r²SCAN+rVV10", "starting_structure": "a guess, made by putting other elements into another crystal's structure, and relaxing or resizing it with learned potentials"}, "ground_state": {"method": "r²SCAN+rVV10", "program": "dft", "energy_above_hull_meV_per_atom": 0}, "notes_on_the_results": {"notes": ["By their coarse meshes of k-points, the list's energies can be several meV off.", "This is the lowest state found from five collinear starts. The list's distances and energies, per Pd, are from rougher runs with fewer k-points, on the structure relaxed from parallel spins. With the full k-points, and relaxed only where that promised a gain, the best other state lies 6.9 meV per Pd higher.", "The ground state's Fermi level lies about 0.5 eV above a gap of about 1.2 eV, with 1 electron between them for every 18 atoms."]}}